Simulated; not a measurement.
{"property": "local vibrational modes of a defect", "host": "wurtzite GaN", "formula": "GaN", "defect": "As on a site of N paired with an interstitial H", "symbol": "As_N–H_i", "charge": "-1", "space_group_of_the_host": "P6_3mc", "series": ["Local modes of an interstitial H paired with another defect, in wurtzite GaN", "Local modes of As_N–H_i in wurtzite GaN, by charge", "Local modes of As_N–H_i(-1) across hosts"], "method": "Every value is calculated by DFT, and not measured, in the plane-wave PAW program VASP 6.6.1, and is in the meta-GGA r²SCAN unless it's under another method's name. The cell has 72 sites, on the lattice of r²SCAN in our DFT code, with one mean-value k-point, a cutoff of 500 eV and the PAW files As_GW, Ga_d_GW, H_GW and N_GW_new. Its charge has a uniform background, and its forces no correction for that. Each run began with a rough one in PBEsol, from neutral atoms, whose mismatch in charge can set off a BRMIX warning there. The form and spin that it starts from were the lowest at this charge in HSE06, in a search of many sites, shapes and spins in our DFT code, on an earlier build, in which this charge is stable for some Fermi levels. That leaves out states whose carrier spreads into the host's bands. Such a search misses a lower form in about 4% of cases. r²SCAN relaxed that start, and moved the light atom (H#1) by ±0.02 Å along three axes. The other force constants began as the perfect supercell's in r²SCAN, with guessed springs for new bonds. Those that a local mode needs were then calculated, by further moves along it, until at least 95% of it lay along calculated moves. That analysis is by our own code. To compare methods, the screened hybrid HSE06 and the GGAs PBEsol and RPBE were each set to relax the defect in that cell, and to move it there along the highest of those modes, up to three (only the highest of a degenerate set), allowing for a small change in their shape. All keep that one lattice. Each method's own would change its values. There is no dispersion term, spin–orbit coupling, temperature or zero-point expansion of the lattice.", "lab_check": "For modes of H, r²SCAN passed a check against 43 measured lines, mostly stretches, in Si, Ge, III–V and II–VI compounds and oxides. Taking the anharmonic fundamental where one is given, it was 3.3% off on average and 12% at worst, and its changes between defects in one host were 15% off, with the right sign in all 61 that were over 3%. Ten of those stretches have only a harmonic value, which was 5% too high on average. With the same anharmonic shifts, HSE06 was about 4% off (mostly too high), PBEsol 6% (mostly too low) and RPBE 3%. Over both H and heavier atoms, 45 isotope shifts were 4.6% off. Most of the measured lines were read in abstracts, reviews and tables, and no mode in a gap of the host's bands was among them.", "known_error": "In 95 defects in oxides, nitrides and other crystals with wide gaps, a cell of about twice this size changed local modes by 0.5% on average and 2.6% at most, but for one that relaxed otherwise. A 2×2×2 k-mesh changed those of about 120 defects by 0.2% on average and 3% at most. Harder PAW files at 950 eV changed 115 defects' modes by 0.5% on average and 7% at most. Moving every atom changed three defects' by at most 0.2%. A mode near a band's edge can count as local in one cell and not in another, and one can be missed if it's weakly localised, above all in a gap, or if it lies mostly on a displaced neighbour. Under 1,000 cm⁻¹ HSE06's values, which come from its forces, are now and then rough. ", "definitions": "A local mode here lies outside the perfect crystal's phonon bands (over 1% above their top, or in a gap and 2.5% clear of them), and has at least 30% of its kinetic energy on the light atoms and their neighbours. The defect's other atoms may have modes of their own, which are given apart, and only where they were calculated and lie over 2% above the bands. The point group is that of the atoms within about 3 Å of the defect, to 0.05 Å. Modes that it makes degenerate are given as one, at their mean, since the cell's shape and its k-points can split them, and can lower the point group too. Wavenumbers are harmonic unless they're called anharmonic, and are for each element's commonest isotope. Whether a mode shows in infrared absorption or Raman scattering isn't calculated. A light atom's force constants and own wavenumbers are with every other atom held, along its three principal axes, and aren't lines of a spectrum. Its quartiles are those of the wavenumbers among which its kinetic energy along that axis is shared once all atoms move. Inside the host's bands these are rough, since they rest mostly on the perfect crystal's force constants, and are no sharp lines. A small v is a vacancy.", "structure_in_r²SCAN": {"shape": "One As lies on a 4-fold site of N, with 4 Ga at 2.25 to 2.30 Å. One H lies between the sites, with 3 Ga at 1.61 to 1.90 Å. Those two atoms are 3.91 Å apart.", "point_group": "Cs", "atoms_Å": {"H#1": "0.000 0.000 0.000", "Ga#2": "-1.299 -0.757 -0.588", "Ga#3": "-0.052 1.762 -0.711", "Ga#4": "1.505 -0.920 -0.714", "As#5": "-3.178 -1.825 -1.361"}, "largest_force_left_eV/Å": 0.008}, "electrons_in_r²SCAN": {"net_spin_μB": 0, "least_gap_within_one_spin_at_the_k_point_eV": 2.66, "energies_of_other_net_spins_above_it_unrelaxed_eV": {"2 μB": 2.78}}, "top_of_the_host's_phonon_bands_in_r²SCAN": "742 cm⁻¹, from the force constants of a perfect cell of 156 sites. Those lack the long-range field of the longest longitudinal optical waves, which may lie higher, or in a gap. Without that field a gap among the optical bands can also close, and a mode in it then isn't listed.", "local_modes": [{"r²SCAN_wavenumber_cm⁻¹": 1872, "degeneracy": 1, "lies": "152% above the host's phonon bands", "motion": "It mainly stretches Ga#2–H#1.", "shares_of_its_kinetic_energy": {"H#1": 0.98}, "moves_for_a_longest_of_1": {"H#1": "0.82 0.46 0.33"}, "changes_of_bonds_with_those_moves": {"H#1–Ga#2": 1.01, "H#1–Ga#3": -0.28, "H#1–Ga#4": -0.3}, "direction_of_H#1's_move": "71° from the c axis", "isotopes_in_r²SCAN": [{"change": "D in place of H at H#1", "wavenumber_cm⁻¹": 1336, "shift_cm⁻¹": -536.1, "ratio_of_H's_to_D's": 1.401}], "by_method_cm⁻¹": {"r²SCAN": 1872, "HSE06": 1863, "PBEsol": 1792, "RPBE": 1802}, "methods'_range_as_%_of_their_mean": 4.4}, {"r²SCAN_wavenumber_cm⁻¹": 1352, "degeneracy": 1, "lies": "82% above the host's phonon bands", "shares_of_its_kinetic_energy": {"H#1": 0.95}, "moves_for_a_longest_of_1": {"H#1": "0.49 -0.87 0.02"}, "changes_of_bonds_with_those_moves": {"H#1–Ga#3": 0.83, "H#1–Ga#4": -0.8}, "direction_of_H#1's_move": "89° from the c axis", "isotopes_in_r²SCAN": [{"change": "D in place of H at H#1", "wavenumber_cm⁻¹": 987, "shift_cm⁻¹": -365.3, "ratio_of_H's_to_D's": 1.37}], "by_method_cm⁻¹": {"r²SCAN": 1352, "HSE06": 1363, "PBEsol": 1296, "RPBE": 1319}, "methods'_range_as_%_of_their_mean": 5.0}, {"r²SCAN_wavenumber_cm⁻¹": 1212, "degeneracy": 1, "lies": "63% above the host's phonon bands", "shares_of_its_kinetic_energy": {"H#1": 0.93}, "moves_for_a_longest_of_1": {"H#1": "-0.30 -0.14 0.94"}, "changes_of_bonds_with_those_moves": {"H#1–Ga#3": 0.48, "H#1–Ga#4": 0.52}, "direction_of_H#1's_move": "19° from the c axis", "isotopes_in_r²SCAN": [{"change": "D in place of H at H#1", "wavenumber_cm⁻¹": 897, "shift_cm⁻¹": -315.2, "ratio_of_H's_to_D's": 1.351}], "by_method_cm⁻¹": {"r²SCAN": 1212, "HSE06": 1212, "PBEsol": 1152, "RPBE": 1172}, "methods'_range_as_%_of_their_mean": 5.1}], "light_atoms_in_r²SCAN": [{"atom": "H#1", "neighbours_Å": {"Ga#2": 1.615, "Ga#3": 1.901, "Ga#4": 1.903}, "principal_axes": [{"axis": "-0.82 -0.46 -0.33", "force_constant_eV/Å²": 12.8, "own_wavenumber_cm⁻¹": 1858, "quartiles_cm⁻¹": [1870, 1870, 1870]}, {"axis": "-0.49 0.87 -0.02", "force_constant_eV/Å²": 6.5, "own_wavenumber_cm⁻¹": 1324, "quartiles_cm⁻¹": [1350, 1350, 1350]}, {"axis": "-0.30 -0.15 0.94", "force_constant_eV/Å²": 5.17, "own_wavenumber_cm⁻¹": 1182, "quartiles_cm⁻¹": [1210, 1210, 1210]}], "harmonic_zero_point_energy_saved_by_D_meV": 78}], "bonds_by_method_Å": {"H#1–Ga#2": {"r²SCAN": 1.615, "HSE06": 1.619, "PBEsol": 1.626, "RPBE": 1.627}}, "host_crystal": {"primitive_cell_Å": ["3.1839 0.0000 0.0000", "-1.5920 2.7574 0.0000", "0.0000 0.0000 5.1846"], "supercell_matrices": {"72 sites": [[-2, 1, 1], [2, -1, 1], [3, 3, 1]]}}, "run_times": ["r²SCAN relaxation, force constants and local modes, in VASP, in the small cell (73 atoms): 2,287 s on 16 vCPUs (AMD EPYC).", "HSE06 relaxation and displacements, in VASP, in the small cell (73 atoms): 1,988 s on 32 vCPUs (Intel Xeon).", "PBEsol relaxation and displacements, in VASP, in the small cell (73 atoms): 540 s on 16 vCPUs (AMD EPYC).", "RPBE relaxation and displacements, in VASP, in the small cell (73 atoms): 643 s on 16 vCPUs (AMD EPYC).", "r²SCAN single point at another spin, in VASP, in the small cell (73 atoms): 195 s on 16 vCPUs (AMD EPYC)."]}